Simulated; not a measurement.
{"series": "Diffusion of Hf along grain boundaries of Mo (bcc)", "what_changes": "the boundary", "about": "These values are gathered from the members' own records, and the series may have further members that aren't given here. A pair of members is compared in the methods that have both. The methods disagree on it if two put it in opposite orders, each by more than any stated margin, and it's otherwise too close to tell if one is within that margin. Signs are counted likewise. A percentage is null where the mean size is within the margin. Agreement between methods doesn't show that they're right.", "quantities": [{"quantity": "activation energy in the easiest direction, in eV", "methods_and_checks": ["r²SCAN forms and saddles in the DFT code, from a learned potential's search, with the other methods as single points on those structures, scaled to their own lattices. They're at 0 K, with one defect in a small periodic cell. Each activation energy counts from the lowest state in its own cell, so a boundary that binds the mover can have a higher one than the crystal and still carry more. H, B, C, N and O were made to travel only as interstitials. This sort missed its lab check, of activation energies in metals. Differences between guests in one metal were off by 0.41 eV, or 148% of their measured size. Differences between metals' self-diffusion were off by 0.50 eV, or 54% of their measured size. Most guests' measurements are of the triple product, which includes segregation, and were compared with the route's top over the guest in the perfect crystal. The median of three of our higher-energy boundaries stood for a polycrystal. Each was taken in its easiest direction, though a real polycrystal needs the harder ones too."], "members": [{"member": "Σ3 (112)[1-10] symmetric tilt boundary", "r²SCAN": 4.06, "PBEsol": 3.92, "RPBE": 3.65}, {"member": "Σ5 (310)[001] symmetric tilt boundary", "note": "For Hf as an interstitial, or on a site beside an interstitial Mo atom, at the boundary: at its highest point along [001] the two sides have sheared by 0.4 Å, which one defect couldn't do to a wide boundary, so that barrier may depend on the cell's width. For Hf as an interstitial, or on a site beside an interstitial Mo atom, at the boundary: its highest hop along [001] moves 6 atoms at once, by 9.8 Å in all, in a cell only 9.3 Å wide, so its barrier may depend on that width.", "r²SCAN": 2.99, "PBEsol": 2.85, "RPBE": 2.82}, {"member": "Σ3 (111)[1-10] symmetric tilt boundary", "r²SCAN": 3.02, "PBEsol": 2.86, "RPBE": 2.8}, {"member": "Σ9 (114)[1-10] symmetric tilt boundary", "r²SCAN": 4.13, "PBEsol": 4.13, "RPBE": 3.81}, {"member": "Σ5 (210)[001] symmetric tilt boundary", "note": "For Hf in place of Mo, with one Mo vacancy, at the boundary: its highest hop along [001] moves 4 atoms at once, by 7.6 Å in all, in a cell only 7.0 Å wide, so its barrier may depend on that width.", "r²SCAN": 3.05, "PBEsol": 2.96, "RPBE": 2.79}], "agreement": {"margin": 0.05, "all methods": {"on_each_member's_sign": {"agree": 5, "disagree": 0}, "on_each_pair's_order": {"agree": 7, "disagree": 0, "too_close_to_tell": 3}}, "PBEsol against r²SCAN": {"on_each_member's_sign": {"agree": 5, "disagree": 0}, "on_each_pair's_order": {"agree": 8, "disagree": 0, "too_close_to_tell": 2}, "mean_difference": -0.106, "mean_absolute_difference_as_percent_of_the_mean_size": 3.1, "mean_absolute_difference_in_changes_between_members_as_percent_of_their_mean_size": 11.1}, "RPBE against r²SCAN": {"on_each_member's_sign": {"agree": 5, "disagree": 0}, "on_each_pair's_order": {"agree": 7, "disagree": 0, "too_close_to_tell": 3}, "mean_difference": -0.276, "mean_absolute_difference_as_percent_of_the_mean_size": 8.0, "mean_absolute_difference_in_changes_between_members_as_percent_of_their_mean_size": 17.5}}}, {"quantity": "segregation energy of the lowest state, in eV (negative where it's bound)", "methods_and_checks": ["r²SCAN forms and saddles in the DFT code, from a learned potential's search, with the other methods as single points on those structures, scaled to their own lattices. They're at 0 K, with one defect in a small periodic cell. Each activation energy counts from the lowest state in its own cell, so a boundary that binds the mover can have a higher one than the crystal and still carry more. H, B, C, N and O were made to travel only as interstitials. This sort missed its lab check, of activation energies in metals. Differences between guests in one metal were off by 0.41 eV, or 148% of their measured size. Differences between metals' self-diffusion were off by 0.50 eV, or 54% of their measured size. Most guests' measurements are of the triple product, which includes segregation, and were compared with the route's top over the guest in the perfect crystal. The median of three of our higher-energy boundaries stood for a polycrystal. Each was taken in its easiest direction, though a real polycrystal needs the harder ones too."], "members": [{"member": "Σ3 (112)[1-10] symmetric tilt boundary", "r²SCAN": -0.04, "PBEsol": -0.01, "RPBE": -0.03}, {"member": "Σ5 (310)[001] symmetric tilt boundary", "note": "For Hf as an interstitial, or on a site beside an interstitial Mo atom, at the boundary: at its highest point along [001] the two sides have sheared by 0.4 Å, which one defect couldn't do to a wide boundary, so that barrier may depend on the cell's width. For Hf as an interstitial, or on a site beside an interstitial Mo atom, at the boundary: its highest hop along [001] moves 6 atoms at once, by 9.8 Å in all, in a cell only 9.3 Å wide, so its barrier may depend on that width.", "r²SCAN": -0.3, "PBEsol": -0.3, "RPBE": -0.31}, {"member": "Σ3 (111)[1-10] symmetric tilt boundary", "r²SCAN": -0.38, "PBEsol": -0.33, "RPBE": -0.35}, {"member": "Σ9 (114)[1-10] symmetric tilt boundary", "r²SCAN": -1.27, "PBEsol": -1.22, "RPBE": -1.23}, {"member": "Σ5 (210)[001] symmetric tilt boundary", "note": "For Hf in place of Mo, with one Mo vacancy, at the boundary: its highest hop along [001] moves 4 atoms at once, by 7.6 Å in all, in a cell only 7.0 Å wide, so its barrier may depend on that width.", "r²SCAN": -0.56, "PBEsol": -0.52, "RPBE": -0.55}], "agreement": {"margin": 0.05, "all methods": {"on_each_member's_sign": {"agree": 4, "disagree": 0, "too_close_to_tell": 1}, "on_each_pair's_order": {"agree": 9, "disagree": 0, "too_close_to_tell": 1}}, "PBEsol against r²SCAN": {"on_each_member's_sign": {"agree": 4, "disagree": 0, "too_close_to_tell": 1}, "on_each_pair's_order": {"agree": 9, "disagree": 0, "too_close_to_tell": 1}, "mean_difference": 0.034, "mean_absolute_difference_as_percent_of_the_mean_size": 6.7, "mean_absolute_difference_in_changes_between_members_as_percent_of_their_mean_size": 4.4}, "RPBE against r²SCAN": {"on_each_member's_sign": {"agree": 4, "disagree": 0, "too_close_to_tell": 1}, "on_each_pair's_order": {"agree": 9, "disagree": 0, "too_close_to_tell": 1}, "mean_difference": 0.016, "mean_absolute_difference_as_percent_of_the_mean_size": 3.9, "mean_absolute_difference_in_changes_between_members_as_percent_of_their_mean_size": 4.4}}}, {"quantity": "activation energy in the easiest direction less the perfect crystal's, in eV", "methods_and_checks": ["r²SCAN forms and saddles in the DFT code, from a learned potential's search, with the other methods as single points on those structures, scaled to their own lattices. They're at 0 K, with one defect in a small periodic cell. Each activation energy counts from the lowest state in its own cell, so a boundary that binds the mover can have a higher one than the crystal and still carry more. H, B, C, N and O were made to travel only as interstitials. This sort missed its lab check, of activation energies in metals. Differences between guests in one metal were off by 0.41 eV, or 148% of their measured size. Differences between metals' self-diffusion were off by 0.50 eV, or 54% of their measured size. Most guests' measurements are of the triple product, which includes segregation, and were compared with the route's top over the guest in the perfect crystal. The median of three of our higher-energy boundaries stood for a polycrystal. Each was taken in its easiest direction, though a real polycrystal needs the harder ones too."], "members": [{"member": "Σ3 (112)[1-10] symmetric tilt boundary", "r²SCAN": -0.34, "PBEsol": -0.3, "RPBE": -0.28}, {"member": "Σ5 (310)[001] symmetric tilt boundary", "note": "For Hf as an interstitial, or on a site beside an interstitial Mo atom, at the boundary: at its highest point along [001] the two sides have sheared by 0.4 Å, which one defect couldn't do to a wide boundary, so that barrier may depend on the cell's width. For Hf as an interstitial, or on a site beside an interstitial Mo atom, at the boundary: its highest hop along [001] moves 6 atoms at once, by 9.8 Å in all, in a cell only 9.3 Å wide, so its barrier may depend on that width.", "r²SCAN": -1.41, "PBEsol": -1.36, "RPBE": -1.11}, {"member": "Σ3 (111)[1-10] symmetric tilt boundary", "r²SCAN": -1.37, "PBEsol": -1.36, "RPBE": -1.13}, {"member": "Σ9 (114)[1-10] symmetric tilt boundary", "r²SCAN": -0.27, "PBEsol": -0.09, "RPBE": -0.12}, {"member": "Σ5 (210)[001] symmetric tilt boundary", "note": "For Hf in place of Mo, with one Mo vacancy, at the boundary: its highest hop along [001] moves 4 atoms at once, by 7.6 Å in all, in a cell only 7.0 Å wide, so its barrier may depend on that width.", "r²SCAN": -1.34, "PBEsol": -1.26, "RPBE": -1.14}], "agreement": {"margin": 0.05, "all methods": {"on_each_member's_sign": {"agree": 5, "disagree": 0}, "on_each_pair's_order": {"agree": 7, "disagree": 0, "too_close_to_tell": 3}}, "PBEsol against r²SCAN": {"on_each_member's_sign": {"agree": 5, "disagree": 0}, "on_each_pair's_order": {"agree": 8, "disagree": 0, "too_close_to_tell": 2}, "mean_difference": 0.072, "mean_absolute_difference_as_percent_of_the_mean_size": 7.6, "mean_absolute_difference_in_changes_between_members_as_percent_of_their_mean_size": 11.5}, "RPBE against r²SCAN": {"on_each_member's_sign": {"agree": 5, "disagree": 0}, "on_each_pair's_order": {"agree": 7, "disagree": 0, "too_close_to_tell": 3}, "mean_difference": 0.19, "mean_absolute_difference_as_percent_of_the_mean_size": 20.1, "mean_absolute_difference_in_changes_between_members_as_percent_of_their_mean_size": 17.2}}}, {"quantity": "activation energy of that mover's dilute flux in the easiest direction less the perfect crystal's, in eV (with the segregation energy counted)", "methods_and_checks": ["r²SCAN forms and saddles in the DFT code, from a learned potential's search, with the other methods as single points on those structures, scaled to their own lattices. They're at 0 K, with one defect in a small periodic cell. Each activation energy counts from the lowest state in its own cell, so a boundary that binds the mover can have a higher one than the crystal and still carry more. H, B, C, N and O were made to travel only as interstitials. This sort missed its lab check, of activation energies in metals. Differences between guests in one metal were off by 0.41 eV, or 148% of their measured size. Differences between metals' self-diffusion were off by 0.50 eV, or 54% of their measured size. Most guests' measurements are of the triple product, which includes segregation, and were compared with the route's top over the guest in the perfect crystal. The median of three of our higher-energy boundaries stood for a polycrystal. Each was taken in its easiest direction, though a real polycrystal needs the harder ones too."], "members": [{"member": "Σ3 (112)[1-10] symmetric tilt boundary", "r²SCAN": -0.38, "PBEsol": -0.31, "RPBE": -0.31}, {"member": "Σ5 (310)[001] symmetric tilt boundary", "note": "For Hf as an interstitial, or on a site beside an interstitial Mo atom, at the boundary: at its highest point along [001] the two sides have sheared by 0.4 Å, which one defect couldn't do to a wide boundary, so that barrier may depend on the cell's width. For Hf as an interstitial, or on a site beside an interstitial Mo atom, at the boundary: its highest hop along [001] moves 6 atoms at once, by 9.8 Å in all, in a cell only 9.3 Å wide, so its barrier may depend on that width.", "r²SCAN": -1.71, "PBEsol": -1.67, "RPBE": -1.42}, {"member": "Σ3 (111)[1-10] symmetric tilt boundary", "r²SCAN": -1.75, "PBEsol": -1.69, "RPBE": -1.48}, {"member": "Σ9 (114)[1-10] symmetric tilt boundary", "r²SCAN": -1.53, "PBEsol": -1.31, "RPBE": -1.35}, {"member": "Σ5 (210)[001] symmetric tilt boundary", "note": "For Hf in place of Mo, with one Mo vacancy, at the boundary: its highest hop along [001] moves 4 atoms at once, by 7.6 Å in all, in a cell only 7.0 Å wide, so its barrier may depend on that width.", "r²SCAN": -1.91, "PBEsol": -1.77, "RPBE": -1.69}], "agreement": {"margin": 0.05, "all methods": {"on_each_member's_sign": {"agree": 5, "disagree": 0}, "on_each_pair's_order": {"agree": 9, "disagree": 0, "too_close_to_tell": 1}}, "PBEsol against r²SCAN": {"on_each_member's_sign": {"agree": 5, "disagree": 0}, "on_each_pair's_order": {"agree": 9, "disagree": 0, "too_close_to_tell": 1}, "mean_difference": 0.106, "mean_absolute_difference_as_percent_of_the_mean_size": 7.3, "mean_absolute_difference_in_changes_between_members_as_percent_of_their_mean_size": 13.4}, "RPBE against r²SCAN": {"on_each_member's_sign": {"agree": 5, "disagree": 0}, "on_each_pair's_order": {"agree": 9, "disagree": 0, "too_close_to_tell": 1}, "mean_difference": 0.206, "mean_absolute_difference_as_percent_of_the_mean_size": 14.1, "mean_absolute_difference_in_changes_between_members_as_percent_of_their_mean_size": 16.2}}}]}